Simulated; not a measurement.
{"series": "The wires of TiSi2 (C49) along [001]", "what_changes": "the diameter, and with it the cross-section's shape and any surplus element", "about": "These values are gathered from the members' own records, and the series may have further members that aren't given here. A pair of members is compared in the methods that have both. The methods disagree on it if two put it in opposite orders, each by more than any stated margin, and it's otherwise too close to tell if one is within that margin. Signs are counted likewise. A percentage is null where the mean size is within the margin. Agreement between methods doesn't show that they're right.", "quantities": [{"quantity": "the ballistic conductance per area along [001], in 1/(fΩ m²)", "methods_and_checks": ["Plane-wave DFT in VASP, for perfect, free-standing cuts through the crystal, relaxed in r²SCAN in their shortest repeat, and scaled to each other method's lattice. Sizes are nominal. The ballistic conductance counts the open channels at 300 K, and isn't a resistivity. It hasn't been checked against measurements."], "members": [{"member": "0.45 nm, of TiSi3", "note": "An atom moved by 0.7 Å from the ideal cut, so this has partly rebuilt itself, and may no longer have the named faces or the crystal's packing. It has moments in r²SCAN, unlike the bulk in these runs. r²SCAN tends to overestimate a metal's moments, so they may be too large or spurious.", "r²SCAN": 0.954, "PBEsol": 0.921, "RPBE": 0.926}, {"member": "0.55 nm, of Ti2Si4", "note": "It has moments in r²SCAN, unlike the bulk in these runs. r²SCAN tends to overestimate a metal's moments, so they may be too large or spurious.", "r²SCAN": 0.79, "PBEsol": 0.824, "RPBE": 0.793}, {"member": "0.78 nm, of Ti4Si8", "note": "It has moments in r²SCAN, unlike the bulk in these runs. r²SCAN tends to overestimate a metal's moments, so they may be too large or spurious.", "r²SCAN": 0.464, "PBEsol": 0.49, "RPBE": 0.491}, {"member": "0.95 nm, of Ti6Si12", "note": "It has moments in r²SCAN, unlike the bulk in these runs. r²SCAN tends to overestimate a metal's moments, so they may be too large or spurious. Its moments gain only 12 meV, on few k-points, and weren't checked on denser ones, which removed some such gains in other wires.", "r²SCAN": 0.372, "PBEsol": 0.424, "RPBE": 0.404}, {"member": "1.23 nm, of Ti10Si20", "note": "In r²SCAN the conductance changes by over half within 0.1 eV of the chemical potential, so a small error in the levels would move it much.", "r²SCAN": 0.267, "PBEsol": 0.343, "RPBE": 0.304}, {"member": "1.51 nm, of Ti15Si30", "note": "It has moments in r²SCAN, unlike the bulk in these runs. r²SCAN tends to overestimate a metal's moments, so they may be too large or spurious.", "r²SCAN": 0.225, "PBEsol": 0.257, "RPBE": 0.24}], "agreement": {"margin": 0.01, "all methods": {"on_each_member's_sign": {"agree": 6, "disagree": 0}, "on_each_pair's_order": {"agree": 15, "disagree": 0}}, "PBEsol against r²SCAN": {"on_each_member's_sign": {"agree": 6, "disagree": 0}, "on_each_pair's_order": {"agree": 15, "disagree": 0}, "mean_difference": 0.0312, "mean_absolute_difference_as_percent_of_the_mean_size": 8.2, "mean_absolute_difference_in_changes_between_members_as_percent_of_their_mean_size": 11.8}, "RPBE against r²SCAN": {"on_each_member's_sign": {"agree": 6, "disagree": 0}, "on_each_pair's_order": {"agree": 15, "disagree": 0}, "mean_difference": 0.0143, "mean_absolute_difference_as_percent_of_the_mean_size": 4.6, "mean_absolute_difference_in_changes_between_members_as_percent_of_their_mean_size": 8.0}}}, {"quantity": "the excess energy over the bulk and any surplus element, for the nominal surface, in J/m²", "methods_and_checks": ["Plane-wave DFT in VASP, for perfect, free-standing cuts through the crystal, relaxed in r²SCAN in their shortest repeat, and scaled to each other method's lattice. Sizes are nominal. The ballistic conductance counts the open channels at 300 K, and isn't a resistivity. It hasn't been checked against measurements."], "members": [{"member": "0.45 nm, of TiSi3", "note": "An atom moved by 0.7 Å from the ideal cut, so this has partly rebuilt itself, and may no longer have the named faces or the crystal's packing. It has moments in r²SCAN, unlike the bulk in these runs. r²SCAN tends to overestimate a metal's moments, so they may be too large or spurious.", "r²SCAN": 2.18, "PBEsol": 2.37, "RPBE": 1.89}, {"member": "0.55 nm, of Ti2Si4", "note": "It has moments in r²SCAN, unlike the bulk in these runs. r²SCAN tends to overestimate a metal's moments, so they may be too large or spurious.", "r²SCAN": 1.73, "PBEsol": 1.96, "RPBE": 1.48}, {"member": "0.78 nm, of Ti4Si8", "note": "It has moments in r²SCAN, unlike the bulk in these runs. r²SCAN tends to overestimate a metal's moments, so they may be too large or spurious.", "r²SCAN": 2.08, "PBEsol": 2.28, "RPBE": 1.8}, {"member": "0.95 nm, of Ti6Si12", "note": "It has moments in r²SCAN, unlike the bulk in these runs. r²SCAN tends to overestimate a metal's moments, so they may be too large or spurious. Its moments gain only 12 meV, on few k-points, and weren't checked on denser ones, which removed some such gains in other wires.", "r²SCAN": 2.36, "PBEsol": 2.48, "RPBE": 2.02}, {"member": "1.23 nm, of Ti10Si20", "note": "In r²SCAN the conductance changes by over half within 0.1 eV of the chemical potential, so a small error in the levels would move it much.", "r²SCAN": 1.91, "PBEsol": 2.12, "RPBE": 1.63}, {"member": "1.51 nm, of Ti15Si30", "note": "It has moments in r²SCAN, unlike the bulk in these runs. r²SCAN tends to overestimate a metal's moments, so they may be too large or spurious.", "r²SCAN": 1.9, "PBEsol": 2.1, "RPBE": 1.62}], "agreement": {"margin": 0.03, "all methods": {"on_each_member's_sign": {"agree": 6, "disagree": 0}, "on_each_pair's_order": {"agree": 14, "disagree": 0, "too_close_to_tell": 1}}, "PBEsol against r²SCAN": {"on_each_member's_sign": {"agree": 6, "disagree": 0}, "on_each_pair's_order": {"agree": 14, "disagree": 0, "too_close_to_tell": 1}, "mean_difference": 0.192, "mean_absolute_difference_as_percent_of_the_mean_size": 9.5, "mean_absolute_difference_in_changes_between_members_as_percent_of_their_mean_size": 14.7}, "RPBE against r²SCAN": {"on_each_member's_sign": {"agree": 6, "disagree": 0}, "on_each_pair's_order": {"agree": 14, "disagree": 0, "too_close_to_tell": 1}, "mean_difference": -0.287, "mean_absolute_difference_as_percent_of_the_mean_size": 14.1, "mean_absolute_difference_in_changes_between_members_as_percent_of_their_mean_size": 11.5}}}]}